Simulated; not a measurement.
{"reaction": "ScCl3 + AlI3 → ScCl2I + AlClI2", "what": "Exchange of ligands in the gas: Cl on Sc changes places with I on the Al of AlI3.", "about": "One reaction of two uncharged molecules in the gas. The first is a precursor for atomic layer or chemical vapour deposition, a fragment of one or the product of its earlier exchanges, and the other a co-reactant, etchant, by-product or radical that it may meet. Such reactions run where doses overlap, and are only analogues of those on a surface. The reaction was listed by rule, so the same pair may react faster in another way, and its molecules may never have been made. Each is taken as a monomer, though some, such as BH3 and many of Al's, dimerise. Formulas show which atoms are joined, and no multiple bonds.", "method": {"program": "PySCF 2.15.1, in Gaussian basis sets with density fitting. Elements beyond Kr have scalar-relativistic core potentials, and lighter ones no relativity.", "search": "The learned potential OrbMol-v2 searched each molecule's shapes, conformers and spins. It sought the path from random guesses with the bonds half made, and by drawing the free molecules together, and followed each saddle down on both sides. Isomers of one complex are taken to interconvert freely.", "structures": "The lowest few forms of each molecule and the lowest path's saddles were relaxed in ωB97X-D3(BJ), in def2-TZVP with def2-SVP on C and H. So were that path's intermediates, and the reactants' complex and the deepest one where the potential binds them by over 34 kJ/mol, in one whole spin. That functional also gave the harmonic vibrations (by finite differences), the dipoles, the Mayer bond orders and the Hirshfeld charges, whose free atoms are spherical, spin-restricted Hartree–Fock ones.", "energies": "Single points on those structures in def2-TZVPD, with no counterpoise correction. ωB97M-V is the main method, and each molecule has the spin that is lowest in it. Open shells are unrestricted, and so is a singlet saddle, pair's complex or molecule with a partly filled d shell, where ωB97X-D3(BJ) finds that lower. Those states were tested for stability only in that functional, from which the others start. The d⁰ molecules of Cr, Ru and Os were tested too, unless a doubt says otherwise, but are taken as open shells only where all four functionals prefer that by 8 kJ/mol or more, since exact exchange favours it. Other singlet molecules are restricted and untested. r²SCAN has no exact exchange, and usually puts barriers too low. Spin–orbit coupling is left out, but for the levels of free O, OH and halogen atoms, which are from separate first-order PBE0 runs in our DFT code.", "CCSD(T)": "On restricted Hartree–Fock orbitals with a frozen core, in def2-TZVPP, plus MP2's change on going to def2-QZVPP. It isn't extrapolated to a complete basis. Transition metals' outer s and p shells, and the d shells of Ga to Br and In to I, are correlated in these valence bases with no counterpoise correction, which overbinds their saddles and complexes (by up to 26 kJ/mol, or 39%, in a few tests in MP2).", "thermal_terms": "Ideal gases at 1 bar, of rigid rotors with unscaled harmonic vibrations, each in one conformer. The entropy of modes under about 100 cm⁻¹ is damped by Grimme's formula. All the methods share these terms.", "rates": "Transition-state theory from the free reactants over each saddle, with Eckart's tunnelling. That is in series with their meeting, as hard spheres 5 Å across, and with the products' parting, by detailed balance with such a meeting (or for a single product, with its falling apart at kT/h). They're forward rates, in the limit of high pressure, with any complex in a steady state. An error of 10 kJ/mol changes one eightfold at 300 °C. The shared entropies' error can be tenfold too, and isn't in the spread."}, "known_errors": ["Against measurements on small molecules, ωB97M-V missed three of our five marks. Its reaction enthalpies are off by 7 kJ/mol on average (8%) in 27 cases with no transition metal, which passed, and by 20 (24%) in 14 with one, which missed. Its 16 rates of abstraction are off threefold on average, which passed. Its 12 other rates are off twentyfold, and their changes between like cases by 106%, which missed. The worst are its only two of transition metals: Ti(NMe2)4 with NH3 is ten million times too slow, for no known reason, and Fe(CO)4 with H2, which changes spin, 20,000 times too fast. Its 20 activation energies are off by 7 kJ/mol (42%), which missed. In that order CCSD(T), which lacks that Ti case, is off by 6%, 16%, elevenfold, eightfold and 21%. Four more cases have no calculated rate. Nearly all the rates are of silanes and germanes, and none is of Mo, W, Ru, Rh or Ir, nor of an exchange between centres, a silylation, an addition to an oxo or a transfer of O.", "In 47 random cases with a rate, most of them small, a separate search from other random starts gave one over ten times higher in 1 (2%), by 300,000 times, and over ten times lower in 2.", "DFT refines only the potential's lowest saddle for a stage, unless that fails. "], "molecules": {"ScCl3": {"spin": "singlet", "reacting_bonds": ["Sc–Cl 2.27 Å, order 1.09"], "charges_e": ["Sc +0.70"], "dipole_D": 0.01, "symmetry_number": 6}, "AlI3": {"spin": "singlet", "reacting_bonds": ["Al–I 2.43 Å, order 1.29"], "charges_e": ["Al +0.35"], "dipole_D": 0.01, "symmetry_number": 6}, "ScCl2I": {"spin": "singlet", "reacting_bonds": ["Sc–I 2.61 Å, order 1.16"], "charges_e": ["Sc +0.62"], "dipole_D": 0.21, "symmetry_number": 2}, "AlClI2": {"spin": "singlet", "reacting_bonds": ["Al–Cl 2.07 Å, order 1.26"], "charges_e": ["Al +0.41"], "dipole_D": 0.55, "symmetry_number": 2}}, "reaction_enthalpy_at_298_K_kJ_mol": {"ωB97M-V": 1.4, "PW6B95-D3(BJ)": 2.2, "PBE0-D3(BJ)": 2.9, "r²SCAN-D4": -0.5, "CCSD(T)": 0.9, "range": "3.4 kJ/mol, of values near zero", "signs": "too near zero to tell"}, "of_which_zero_point_kJ_mol": 0.4, "reaction_entropy_at_298_K_J_mol_K": 18.7, "ωB97M-V_reaction_free_energy_at_1_bar_kJ_mol": {"100 °C": -5.7, "200 °C": -7.6, "300 °C": -9.6, "400 °C": -11.6}, "paths": [{"whole_spin": "singlet", "tries": 64, "path": "The lowest found. A lower one may exist.", "stages": [{"no_saddle_in_DFT": "On the potential the free reactants can fall together into an intermediate with both the old and the new bonds with no barrier. ωB97X-D3(BJ) single points at 27 places on that approach, from +1 to -196 kJ/mol over those molecules in their lowest spins, rise by 9 kJ/mol, so there may be a barrier of up to about that, but a search from their top found no saddle of this reaction."}, {"no_barrier": "On the potential the free products can fall together into an intermediate with both the old and the new bonds with no barrier. ωB97X-D3(BJ) single points at 17 places on that approach, from +1 to -195 kJ/mol over those molecules in their lowest spins, show none over 4 kJ/mol, though one between two of them wouldn't show, and that functional and basis tend to bind more than ωB97M-V does."}], "lowest_complexes_found": [{"what": "an intermediate with both the old and the new bonds", "enthalpy_over_the_free_reactants_at_298_K_kJ_mol": {"ωB97M-V": -148.9, "PW6B95-D3(BJ)": -152.5, "PBE0-D3(BJ)": -153.8, "r²SCAN-D4": -146.4, "range": "7.4 kJ/mol, 5% of their mean size", "signs": "agree"}, "entropy_at_298_K_J_mol_K": -159.5, "parting": ["Sc–Cl 2.45 Å, order 0.62", "Al–I 2.61 Å, order 0.68"], "forming": ["Sc–I 2.76 Å, order 0.73", "Al–Cl 2.26 Å, order 0.68"], "charge_on_the_first_reactants_atoms_e": -0.05}, {"what": "the products' complex", "enthalpy_over_the_free_reactants_at_298_K_kJ_mol": {"ωB97M-V": -154.3, "PW6B95-D3(BJ)": -156.8, "PBE0-D3(BJ)": -157.2, "r²SCAN-D4": -154.5, "range": "2.9 kJ/mol, 2% of their mean size", "signs": "agree"}, "entropy_at_298_K_J_mol_K": -168.5, "parting": ["Sc–Cl 2.45 Å, order 0.63", "Al–I 4.88 Å, order 0.00"], "forming": ["Sc–I 2.60 Å, order 1.21", "Al–Cl 2.26 Å, order 0.68"], "other_bonds_between_the_two": ["Cl–Al 2.26 Å, order 0.68"], "charge_on_the_first_reactants_atoms_e": 0.11}]}], "rates": {"no_saddle": "The methods enter only by the reaction's free energy, so their agreement says nothing of the rate's error.", "°C": [100, 200, 300, 400], "log10_rate_constant_cm3_per_molecule_and_s": {"ωB97M-V": [-9.7, -9.7, -9.6, -9.6], "PW6B95-D3(BJ)": [-9.8, -9.7, -9.7, -9.6], "PBE0-D3(BJ)": [-9.8, -9.7, -9.7, -9.6], "r²SCAN-D4": [-9.7, -9.7, -9.6, -9.6], "CCSD(T)": [-9.7, -9.7, -9.6, -9.6], "range": [0.1, 0.0, 0.1, 0.0]}, "ωB97M-V_log10_chance_per_collision": [-0.1, -0.1, -0.1, -0.1], "ωB97M-V_limited_at_300_°C_by": "the reactants' meeting, so this is only a ceiling, and the need to line up can make the real rate far lower"}, "doubts": ["Some of these results are doubtful; see the notes after them."], "notes_on_the_results": {"doubts": ["A stage of the singlet path has no saddle in DFT, and its rate takes that stage to be no bottleneck.", "At 100 °C and 1 bar a complex's free energy in ωB97M-V is 85 kJ/mol under both the free reactants' and the products'. So once collisions have cooled it the pair can be held there, and the products may come far more slowly than this rate, which counts only free reactants."]}, "run_times": ["search over shapes, conformers and spins, with the learned potential OrbMol-v2, 4 runs (4 atoms): 12 to 14 s each on 4 vCPUs (AMD EPYC).", "ωB97X-D3(BJ) relaxations and vibrations, and single points in four functionals, in PySCF, 4 runs (4 atoms): 77 to 127 s each on 8 vCPUs (AMD EPYC).", "search for a reaction's path, with the learned potential OrbMol-v2 (8 atoms): 179 s on 16 vCPUs (AMD EPYC).", "ωB97X-D3(BJ) single points along a path, and a saddle search from its top, in PySCF (8 atoms): 5,538 s on 16 vCPUs (AMD EPYC).", "ωB97X-D3(BJ) single points along a path, in PySCF (8 atoms): 429 s on 16 vCPUs (AMD EPYC).", "ωB97X-D3(BJ) relaxation of a complex, its vibrations, and single points in four functionals, in PySCF, 2 runs (8 atoms): 953 to 965 s each on 16 vCPUs (AMD EPYC, Intel Xeon).", "CCSD(T) in a triple-zeta basis, and MP2 in that and a quadruple-zeta one, in PySCF, 4 runs (4 atoms): 182 to 289 s each on 8 vCPUs (AMD EPYC, Intel Xeon)."]}